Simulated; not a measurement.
{"series": "Pairs of Sn on a site of C with a defect on a site of C in diamond, at the charge -1", "what_changes": "the partner", "about": "These values are gathered from the members' own records, and the series may have further members that aren't given here. A pair of members is compared in the methods that have both. The methods disagree on it if two put it in opposite orders, each by more than any stated margin, and it's otherwise too close to tell if one is within that margin. Signs are counted likewise. A percentage is null where the mean size is within the margin. Agreement between methods doesn't show that they're right.", "quantities": [{"quantity": "the relaxation volume with the Fermi level tied to the valence band's edge, in Å³", "methods_and_checks": ["Plane-wave PAW DFT, from supercells' stresses, with each method on its own lattice. Against measurements, and as a share of their mean size, HSE06 missed the volumes of 12 dopants in Si, Ge, GaAs and diamond by 20% on average, the pressure shifts of 16 levels in Si, Ge, GaAs and InP by 19%, and the traceless dipoles of 6 defects in Si and diamond by 26%, with every clear sign right. Most of those levels' shifts are largely the band's own. No other host was checked, and so no oxide or nitride."], "members": [{"member": "Al on a site of C", "note": "In the search this pair lay above its separated parts at every Fermi level, so it isn't bound, and would last only while they can't move.", "HSE06": 24.6, "DD-r²SCAN": 24.7, "r²SCAN": 25.2}, {"member": "B on a site of C", "note": "In the search this pair lay above its separated parts at every Fermi level, so it isn't bound, and would last only while they can't move.", "HSE06": 18.0, "DD-r²SCAN": 18.3, "r²SCAN": 18.6}, {"member": "Be on a site of C", "HSE06": 17.8, "DD-r²SCAN": 18.0, "r²SCAN": 18.3}, {"member": "Mg on a site of C", "HSE06": 23.8, "DD-r²SCAN": 24.0, "r²SCAN": 24.5}, {"member": "N on a site of C", "HSE06": 18.2, "DD-r²SCAN": 18.5, "r²SCAN": 18.8}, {"member": "O on a site of C", "note": "At the charge -1 the O has left its site for the middle of a C–C bond, and the other guest has moved towards the emptied site, so the pair's name fits poorly.", "HSE06": 19.2, "DD-r²SCAN": 19.4, "r²SCAN": 19.7}, {"member": "a vacancy of C", "HSE06": 10.7, "DD-r²SCAN": 10.8, "r²SCAN": 11.0}], "agreement": {"margin": 0.7, "all methods": {"on_each_member's_sign": {"agree": 7, "disagree": 0}, "on_each_pair's_order": {"agree": 17, "disagree": 0, "too_close_to_tell": 4}}, "DD-r²SCAN against HSE06": {"on_each_member's_sign": {"agree": 7, "disagree": 0}, "on_each_pair's_order": {"agree": 17, "disagree": 0, "too_close_to_tell": 4}, "mean_difference": 0.2, "mean_absolute_difference_as_percent_of_the_mean_size": 1.1, "mean_absolute_difference_in_changes_between_members_as_percent_of_their_mean_size": 1.8}, "r²SCAN against HSE06": {"on_each_member's_sign": {"agree": 7, "disagree": 0}, "on_each_pair's_order": {"agree": 17, "disagree": 0, "too_close_to_tell": 4}, "mean_difference": 0.543, "mean_absolute_difference_as_percent_of_the_mean_size": 2.9, "mean_absolute_difference_in_changes_between_members_as_percent_of_their_mean_size": 2.7}}}]}